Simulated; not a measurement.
{"property": "nucleation of a metal on a surface: a small cluster, flat against heaped", "metal": "Ta", "atoms": 2, "substrate": "Si(111), with one CH₃ on each top Si atom", "series": ["Ta clusters on Si(111), with one CH₃ on each top Si atom, by the number of atoms", "Clusters of 2 atoms on Si(111), with one CH₃ on each top Si atom, by the metal", "Clusters of 2 Ta atoms, by the substrate"], "slab": "The slab was cut from the bulk crystal, with 3 bilayers and an H-capped back. The lowest bilayer and its H are held. Its cell has 99 atoms. A cluster on top may be only metastable, and bindings can't be compared between metals here.", "method": "Plane-wave PAW DFT, with a dipole correction, a 2×2 k-mesh and 0.03 eV of Gaussian smearing, from which the energies are extrapolated to none. r²SCAN+rVV10 (cutoff 510 eV) chose the structures. PBEsol (510 eV) and rev-vdW-DF2 (510 eV) relaxed those again wherever they give a value, with no wider search. All are on r²SCAN+rVV10's lattice. HSE06+D3(BJ) (510 eV) gives single points on r²SCAN+rVV10's structures. In the DFT code each final energy had a search for lower electronic states with collinear spins, which doesn't try every magnetic order. There is no spin–orbit, zero-point or thermal term, and no vibrations were calculated. The free atom is in each method's lowest state, which needn't be the real atom's.", "search": "The learned potentials PET-MAD-S v1.6.0 and PET-OMat-S v1.0.0 (with D3) and a third one relaxed 350 random, grown and altered starts, and any that split or came within 4.3 Å of its periodic image was dropped. r²SCAN+rVV10 at 450 eV on a 1×1 k-mesh shifted off Γ began to relax 19 of their low structures, and went on with 4, of which 4 had the full settings. A potential also chose some of the relaxations' steps, but every structure here ends on DFT's own forces (at most 0.06 eV/Å, or 0.08 in the other relaxed methods).", "definitions": "A cluster is heaped if an atom sits on top of others, or stands over 1.2 Å above one and clearly further from the slab, so an upright one counts. Any other is called flat, and can be tilted, puckered or even three-dimensional. Either may be a saddle. One under which a bond of the slab has parted counts apart, as reacted. Reactions, alloying and defects weren't searched for. But for their difference, the energies are of the lower of flat and heaped, and a positive binding is a gain.", "known_errors": "This method missed our own marks against measurements. In r²SCAN+rVV10, dimers' binding on metals had a median error of 47% (0.09 eV; always guessing the measured median gives 34%), too strong in 6 of 14, with the right sign in 10 of 11 changes over 0.1 eV. Lone atoms' binding, nearly all on metals, had a median error of 26% (0.53 eV; always guessing the measured median gives 15%), too strong in 21 of 26, with the right sign in 48 of 62 changes over 0.1 eV. Whether the flat cluster of six is the lower gave the observed wetting in 50 of 59 pairs, and wrongly said 'wets' in 9 and 'does not wet' in 0, while guessing that metals alone are wetted gets 50. No nitride, silica or passivated face was among these. A search of twice the effort from another seed, on 25 random pairs of this sort, ended over 0.1 eV lower for 8 of 129 structures and as much higher for 1 (by at most 1.2 eV, or 11% of that one's binding against free atoms). It found 6 forms that the first hadn't, and missed 3. With a denser mesh (and a metal one layer thicker) or a wider sheet, the binding per atom of 12 clusters of four against free atoms moved by at most 0.09 eV (2%). Heaped less flat moved by at most 0.11 eV (10% of its mean size), but for one case whose new search missed the lowest heap, by 2.0 eV.", "doubts": ["Some of these results are doubtful; see the notes after them."], "agreement_on_the_sign": {"binding per atom, against lone adatoms": "all 4 methods agree"}, "reacted_over_the_lowest_intact_in_r²SCAN+rVV10_eV": -5.51, "structures_in_r²SCAN+rVV10": {"surface_cell_ang": [[11.53, 0.0], [-5.77, 9.99]], "flat": {"shape": "a line", "raised_atoms": 0, "distances_between_neighbours_ang": [2.21], "each_atom's_nearest_in_the_slab_ang": ["H 2.14, C 2.64", "H 2.27, C 2.79"], "heights_over_the_clean_slab's_highest_atom_but_H_ang": [2.44, 2.52], "largest_move_of_a_slab_atom_but_H_ang": 0.13, "bader_charge_e": 0.19, "atoms'_Hirshfeld_moments_muB": [1.0, -1.0], "moment_of_the_cell_muB": 0.0, "highest_filled_and_lowest_empty_level_on_the_mesh_from_the_vacuum_eV": [-3.9, -3.47], "binding_within_the_cluster_lifted_off_and_frozen_eV": 4.0, "binding_of_that_frozen_cluster_to_the_slab_eV": 0.66, "distance_to_its_periodic_image_ang": 9.5, "atoms_from_its_middle_ang": ["Ta 0.18 -1.09 -0.04", "Ta -0.18 1.09 0.04"], "nearest_slab_atoms_ang": ["H 0.51 -0.73 -2.12", "H -0.05 1.58 -2.17", "H 0.26 -2.56 -2.19", "C 0.89 -1.72 -2.51", "H -1.75 1.01 -2.09", "C -1.09 1.79 -2.50", "H 1.91 -1.88 -2.15", "H -1.98 -1.60 -2.06", "H -1.41 2.77 -2.15", "H 2.12 0.98 -2.04"]}, "heaped": {"shape": "a line", "raised_atoms": 1, "distances_between_neighbours_ang": [2.32], "each_atom's_nearest_in_the_slab_ang": ["H 2.37, H 2.50"], "heights_over_the_clean_slab's_highest_atom_but_H_ang": [2.68, 0.36], "largest_move_of_a_slab_atom_but_H_ang": 0.34, "bader_charge_e": 0.7, "atoms'_Hirshfeld_moments_muB": [1.0, -0.6], "moment_of_the_cell_muB": 0.0, "highest_filled_and_lowest_empty_level_on_the_mesh_from_the_vacuum_eV": [-3.51, -2.98], "binding_within_the_cluster_lifted_off_and_frozen_eV": 3.91, "binding_of_that_frozen_cluster_to_the_slab_eV": 1.05, "distance_to_its_periodic_image_ang": 11.5, "atoms_from_its_middle_ang": ["Ta -0.05 0.06 1.16", "Ta 0.05 -0.06 -1.16"], "nearest_slab_atoms_ang": ["H -1.07 1.35 -0.55", "H 1.29 1.27 -0.58", "H 0.99 -1.87 -0.97", "H -0.84 -1.98 -1.04", "C 0.11 -2.29 -1.58", "C -1.74 1.62 -1.54", "C 2.05 1.41 -1.51", "H 2.91 0.85 -1.14", "Si 0.14 -2.12 -3.50", "H -2.72 1.38 -1.14", "Si -1.73 1.28 -3.42", "H -1.62 2.71 -1.50", "Si 2.00 1.27 -3.41", "H 0.19 -3.33 -1.28", "H 2.26 2.46 -1.31"]}, "reacted": {"shape": "a line", "distances_between_neighbours_ang": [2.5], "each_atom's_nearest_in_the_slab_ang": ["H 1.78, H 1.79, C 2.18", "H 1.78, C 2.19, C 2.21"], "heights_over_the_clean_slab's_highest_atom_but_H_ang": [0.1, -0.08], "slab_bonds_parted": {"C–H": 2, "C–Si": 1}, "largest_move_of_a_slab_atom_but_H_ang": 1.54, "bader_charge_e": 2.93, "atoms'_Hirshfeld_moments_muB": [0.0, 0.0], "moment_of_the_cell_muB": 0.0, "highest_filled_and_lowest_empty_level_on_the_mesh_from_the_vacuum_eV": [-4.19, -3.27], "distance_to_its_periodic_image_ang": 9.0, "atoms_from_its_middle_ang": ["Ta 0.62 -1.08 0.09", "Ta -0.62 1.08 -0.09"], "nearest_slab_atoms_ang": ["H -1.10 -0.62 0.15", "H 0.62 -1.54 1.83", "C -0.69 -2.81 -0.04", "C -2.79 0.82 0.01", "C 0.96 1.11 1.45", "H 1.66 0.22 1.55", "H 0.01 3.26 0.41", "H 2.93 -1.40 0.20", "H 2.24 -3.06 0.44", "Si 1.20 0.60 -1.90", "Si -0.77 1.76 -2.69", "H 0.51 1.15 2.45", "H -1.66 -2.66 0.44", "C 3.03 -2.48 -0.05", "H 1.65 1.95 1.34", "Si -2.77 0.63 -1.86", "H -0.27 -3.76 0.30", "C -0.75 3.93 -0.03", "H -3.16 -0.07 0.52", "H -1.74 3.68 0.38", "H -3.42 1.67 0.30", "Si 1.16 -1.60 -2.72", "Si -0.80 -2.72 -1.90"]}}, "lone_adatom": {"in_r²SCAN+rVV10": {"each_atom's_nearest_in_the_slab_ang": ["H 2.31"], "heights_over_the_clean_slab's_highest_atom_but_H_ang": [2.61], "largest_move_of_a_slab_atom_but_H_ang": 0.07, "bader_charge_e": 0.07, "atoms'_Hirshfeld_moments_muB": [2.8], "moment_of_the_cell_muB": 3.0, "highest_filled_and_lowest_empty_level_on_the_mesh_from_the_vacuum_eV": [-4.28, -3.25]}}, "free_atom's_unpaired_electrons": {"r²SCAN+rVV10": 3.0}, "bulk_metal_cohesive_energy_eV": {"r²SCAN+rVV10": 8.3}, "clean_slab_in_r²SCAN+rVV10": {"band_edges_from_the_vacuum_on_a_3x3_mesh_through_Gamma_eV": [-3.96, -2.72]}, "notes_on_the_results": {"doubts": ["With 1 and 2 Ta a reacted structure lies lower in r²SCAN+rVV10, so the intact ones that the energies use are only metastable.", "1 of the promising structures' relaxations didn't converge, and could have ended lower."]}, "run_times": ["relaxations with a learned potential, and not DFT, 6 runs (100 to 101 atoms): 1 to 12 s each on one shared H100.", "search for a cluster's structures on the learned potential PET-MAD-S v1.6.0, 2 runs (100 to 101 atoms): 397 to 769 s each on 8 vCPUs (AMD EPYC).", "search for a cluster's structures on the learned potential PET-OMat-S v1.0.0, 2 runs (100 to 101 atoms): 567 to 1,258 s each on 8 vCPUs (AMD EPYC).", "r²SCAN+rVV10 points of a first look at a cluster, in the DFT code, 13 runs (100 to 101 atoms): 139 to 896 s each on 8 vCPUs (AMD EPYC, AMD EPYC 9755, Intel Xeon).", "r²SCAN+rVV10 points of a first look at a cluster (first steps chosen on PET-MAD-S v1.6.0, corrected to them), in the DFT code, 6 runs (100 to 101 atoms): 142 to 266 s each on 8 vCPUs (AMD EPYC, AMD EPYC 9755, Intel Xeon).", "r²SCAN+rVV10 points of a first look at a cluster (first steps chosen on PET-OMat-S v1.0.0, corrected to them), in the DFT code, 9 runs (100 to 101 atoms): 151 to 834 s each on 8 vCPUs (AMD EPYC, AMD EPYC 9755, Intel Xeon).", "r²SCAN+rVV10 points that relax a cluster (first steps chosen on PET-MAD-S v1.6.0, corrected to them), in the DFT code, 3 runs (100 to 101 atoms): 182 to 230 s each on 8 vCPUs (AMD EPYC, Intel Xeon).", "r²SCAN+rVV10 points that relax a cluster (first steps chosen on PET-OMat-S v1.0.0, corrected to them), in the DFT code, 5 runs (100 to 101 atoms): 241 to 1,259 s each on 8 vCPUs (AMD EPYC, Intel Xeon).", "r²SCAN+rVV10 points that relax a cluster, in the DFT code (101 atoms): 689 s on 8 vCPUs (Intel Xeon).", "r²SCAN+rVV10 points that relax a cluster, with the search for lower states (first steps chosen on PET-MAD-S v1.6.0, corrected to them), in the DFT code, 3 runs (100 to 101 atoms): 476 to 1,937 s each on 16 vCPUs (AMD EPYC 9755, Intel Xeon).", "r²SCAN+rVV10 points that relax a cluster, with the search for lower states, in the DFT code, 3 runs (101 atoms): 808 to 1,532 s each on 16 vCPUs (AMD EPYC, Intel Xeon).", "r²SCAN+rVV10 points that relax a cluster, with the search for lower states (first steps chosen on PET-OMat-S v1.0.0, corrected to them), in the DFT code, 3 runs (100 to 101 atoms): 419 to 864 s each on 16 vCPUs (AMD EPYC, Intel Xeon).", "PBEsol points that relax a cluster, with the search for lower states (first steps chosen on PET-OMat-S v1.0.0, corrected to them), in the DFT code, 2 runs (100 to 101 atoms): 596 to 1,115 s each on 16 vCPUs (AMD EPYC 9755, Intel Xeon).", "rev-vdW-DF2 points that relax a cluster, with the search for lower states (first steps chosen on PET-OMat-S v1.0.0, corrected to them), in the DFT code, 2 runs (100 to 101 atoms): 995 to 1,072 s each on 16 vCPUs (Intel Xeon).", "rev-vdW-DF2 points that relax a cluster, with the search for lower states, in the DFT code, 2 runs (101 atoms): 268 to 453 s each on 16 vCPUs (AMD EPYC).", "HSE06+D3(BJ) single point of a cluster on its slab, with the search for lower states, in the DFT code, 3 runs (100 to 101 atoms): 1,183 to 3,518 s each on 32 vCPUs (AMD EPYC, AMD EPYC 9755).", "r²SCAN+rVV10 single points of a cluster lifted off its slab, with the search for lower states, in the DFT code, 2 runs (2 atoms): 127 to 150 s each on 8 vCPUs (AMD EPYC 9755).", "PBEsol points that relax a cluster, with the search for lower states, in the DFT code (101 atoms): 615 s on 16 vCPUs (AMD EPYC 9755).", "r²SCAN+rVV10 relaxation of a clean slab (99 atoms): 93 s on 16 vCPUs (AMD EPYC).", "test of whether clusters break a slab's bonds, on the learned potential PET-MAD-S v1.6.0 (103 atoms): 333 s on 4 vCPUs (AMD EPYC).", "test of whether clusters break a slab's bonds, on the learned potential PET-OMat-S v1.0.0 (103 atoms): 441 s on 4 vCPUs (AMD EPYC).", "drawing of a cluster's random starts, 14 runs (100 to 105 atoms): 1 to 3 s each on 4 vCPUs (AMD EPYC, Intel Xeon).", "PBEsol relaxation of a clean slab, 2 runs (99 atoms): 16 to 75 s each on 16 vCPUs (AMD EPYC).", "rev-vdW-DF2 relaxation of a clean slab, 2 runs (99 atoms): 27 to 80 s each on 16 vCPUs (AMD EPYC).", "r²SCAN+rVV10 single point of a clean slab, with the search for lower states, in the DFT code (99 atoms): 90 s on 16 vCPUs (AMD EPYC).", "r²SCAN+rVV10 states of a free atom in the DFT code (1 atoms): 64 s on 8 vCPUs (AMD EPYC).", "r²SCAN+rVV10 relaxation of a bulk metal in the DFT code (1 atoms): 15 s on 8 vCPUs (AMD EPYC).", "r²SCAN+rVV10 single point of a clean slab, for its band edges, in the DFT code (99 atoms): 9 s on one H200.", "PBEsol single point of a clean slab, with the search for lower states, in the DFT code (99 atoms): 69 s on 16 vCPUs (AMD EPYC).", "PBEsol states of a free atom in the DFT code (1 atoms): 22 s on 8 vCPUs (AMD EPYC).", "PBEsol relaxation of a bulk metal in the DFT code (1 atoms): 12 s on 8 vCPUs (AMD EPYC).", "rev-vdW-DF2 single point of a clean slab, with the search for lower states, in the DFT code (99 atoms): 63 s on 16 vCPUs (AMD EPYC).", "rev-vdW-DF2 states of a free atom in the DFT code (1 atoms): 44 s on 8 vCPUs (AMD EPYC).", "rev-vdW-DF2 relaxation of a bulk metal in the DFT code (1 atoms): 13 s on 8 vCPUs (AMD EPYC).", "HSE06+D3(BJ) single point of a clean slab, with the search for lower states, in the DFT code (99 atoms): 29 s on one H100.", "HSE06+D3(BJ) states of a free atom in the DFT code (1 atoms): 63 s on 8 vCPUs (AMD EPYC).", "HSE06+D3(BJ) single point of a clean slab, for its band edges, in the DFT code (99 atoms): 12 s on one H200."]}